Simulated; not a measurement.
{"formula": "TeSO4", "space_group": "Ima2", "property": "Bader charges", "method": {"name": "r²SCAN, with Bader's analysis of the density", "program": "our DFT code", "known_error": "In our tests on over 100 crystals, our DFT code's and VASP's mean charges of an element differed by 0.01 e in the median, and by about 0.3 e at most, in perchlorates, where our DFT code's match a calculation with all the electrons."}, "notes": ["Sites are numbered by element in the order of the structure's list, and are given only where an element's atoms differ by 0.05 e or more.", "A Bader charge is not an oxidation state: in a salt it's usually smaller, and in an alloy it also counts how the atoms share the space.", "Our own script averages the atoms' charges, and gives any maximum of the density on a bond between two like atoms of a non-metal or metalloid to those atoms.", "The values leave out spin–orbit coupling.", "The remaining notes are on the crystal's structure and ground state.", "The gap in r²SCAN is typically 20 to 30% too narrow, by our tests.", "With spin–orbit coupling a gap in r²SCAN is usually too narrow, so it needn't be nearer the real one than the gap without."], "values": {"mean_charges_e": {"Te": 2.53, "S": 2.62, "O": -1.29}, "charges_of_unlike_sites_e": {"O1": -1.2, "O2": -1.32, "O3": -1.31}, "mean_basin_volumes_Å3": {"Te": 16.4, "S": 12.7, "O": 15.3}}, "structure": {"cell": {"a": 6.582, "b": 12.259, "c": 4.478}, "sites": [["Te", "4b", 0.25, 0.1373, 0], ["S", "4b", 0.25, 0.6253, 0.2722], ["O", "4b", 0.25, 0.2012, 0.6138], ["O", "4b", 0.25, 0.5056, 0.1798], ["O", "8c", 0.072, 0.636, 0.5011]], "relaxed_in": "r²SCAN", "starting_structure": "a guess, made by putting other elements into another crystal's structure, and relaxing or resizing it with learned potentials"}, "ground_state": {"method": "r²SCAN", "program": "our DFT code", "energy_above_hull_meV_per_atom": 92, "magnetic_order": "none"}, "run_times": {"this_property": ["Our DFT code, r²SCAN single point with Bader charges (12 atoms, 240 k-points): 24 s on 4 vCPUs (AMD EPYC)."]}}